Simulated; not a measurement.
{"formula": "PbTc2O6", "space_group": "R-3m", "property": "magnetic ground state among collinear orders", "method": {"name": "r²SCAN", "program": "dft", "known_error": "On oxides and halides that come out as metals without a U in our tests, it told rightly whether a magnet has a net moment or is an antiferromagnet in 25 of 44, and gave moments to 32 of 38 that have no magnetic order. Its competing phases and elements may have used any of our builds. Put on one zero, their energies agreed within 0.13 meV per atom in nine of ten, but about one magnetic run in fifty ended in another state."}, "notes": ["The moments are spins alone, and a site's is that within a sphere whose radius is about 0.4 of its atom's shortest bond. That holds only a third to three quarters of a 4d or 5d ion's spin.", "A label such as O1 counts that element's sites, in the structure's order.", "The values with spin–orbit coupling rest on a further run, with no atom moved and the spins started along c. All the others leave it out.", "Without a U, r²SCAN can turn an insulating oxide or halide with moments into a metal.", "r²SCAN can give a metal moments that are too large, or that the real one lacks, and can choose the wrong order."], "caution": "Some of these results are doubtful; see the notes after them.", "structure": {"cell": {"a": 10.37, "c": 11.059}, "sites": [["Pb", "3a", 0, 0, 0], ["Pb", "6c", 0, 0, 0.3293], ["Tc", "18g", 0.3495, 0, 0.5], ["O", "18f", 0.2908, 0, 0], ["O", "18h", 0.0954, 0.9046, 0.811], ["O", "18h", 0.1511, 0.8489, 0.4747]], "relaxed_in": "r²SCAN", "starting_structure": "a guess, made by putting other elements into another crystal's structure, and relaxing or resizing it with learned potentials"}, "values": {"magnetic_order": "antiferromagnetic", "kind_of_order_is_decided_in_this_method": true, "net_moment_μB_per_formula_unit": 0.0, "site_moments_μB": {"Tc": [0.74, -0.74], "O1": [0.04, -0.04]}, "with_spin_orbit": {"sizes_of_spin_moments_μB": {"Tc": 0.73}}, "without_it_on_the_same_k_points": {"sizes_of_spin_moments_μB": {"Tc": 0.74}}, "list_of_orders": [{"order": "the ground state's order (spins opposed in all of the Tc–Tc pairs at 3.12 Å, all at 3.62 Å and none at 3.70 Å)", "energy_meV_per_magnetic_atom": -85}, {"order": "spins opposed in all of the Tc–Tc pairs at 3.12 Å, all at 3.62 Å and all at 3.70 Å (0.6 μB on Tc)", "energy_meV_per_magnetic_atom": -50}, {"order": "spins opposed in none of the Tc–Tc pairs at 3.12 Å, 2/3 at 3.62 Å and 2/3 at 3.70 Å", "energy_meV_per_magnetic_atom": -42}, {"order": "spins opposed in 2/3 of the Tc–Tc pairs at 3.12 Å, 2/3 at 3.62 Å and none at 3.70 Å", "energy_meV_per_magnetic_atom": -34}, {"order": "parallel spins (0.1 μB on Tc)", "energy_meV_per_magnetic_atom": 0}]}, "ground_state": {"method": "r²SCAN", "program": "dft", "energy_above_hull_meV_per_atom": 10}, "notes_on_the_results": {"notes": ["By their coarse meshes of k-points, the list's energies can be several meV off.", "Spins are opposed in all of the Tc–Tc pairs at 3.12 Å and in all at 3.62 Å. The spins form alternating (110) layers, 1.8 to 3.4 Å apart. The pairs that O bridges at over 140° are Tc–O–Tc at 3.62 Å (149°), all opposed; and Tc–O–Tc at 3.70 Å (158°), all parallel.", "This is the lowest state found from 22 collinear starts. The list's distances and energies, per Tc, are from rougher runs with fewer k-points, on one structure close to the final one. With the two compared states relaxed and with the full k-points, this state lies 63 meV per Tc below the state without moments. The list leaves out further states, from −3.4 up."]}}